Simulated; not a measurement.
{"formula": "HgAtF", "space_group": "P-1", "property": "Bader charges", "method": {"name": "r²SCAN+rVV10, with Bader's analysis of the density", "program": "our DFT code", "known_error": "In our tests on over 100 crystals, our DFT code's and VASP's mean charges of an element differed by 0.01 e in the median, and by about 0.3 e at most, in perchlorates, where our DFT code's match a calculation with all the electrons."}, "notes": ["A Bader charge is not an oxidation state: in a salt it's usually smaller, and in an alloy it also counts how the atoms share the space.", "Our own script averages the atoms' charges, and gives any maximum of the density on a bond between two like atoms of a non-metal or metalloid to those atoms.", "The values leave out spin–orbit coupling.", "The remaining notes are on the crystal's structure and ground state.", "Nearly all the compounds of At from which the hull is built are copies of like elements' compounds, so a missing competing phase is likelier than usual.", "Spin–orbit coupling, left out unless a result names it, is strong in At. In our r²SCAN tests it raised four astatides' formation energies by 0.2 eV per At atom, lowered KAtF₄'s by as much, and narrowed the astatides' gaps by up to 0.9 eV.", "The ground state's two gaps alone don't show whether spin–orbit coupling has inverted the bands.", "With spin–orbit coupling a gap in r²SCAN+rVV10 is usually too narrow, unless the bands are inverted, so it needn't be nearer the real one than the gap without."], "caution": "The crystal's structure or ground state is in some doubt; see the notes after the results.", "structure": {"cell": {"a": 4.374, "b": 4.321, "c": 9.349, "alpha": 89.63, "beta": 81.46, "gamma": 89.75}, "sites": [["Hg", "2i", 0.2168, 0.2513, 0.357], ["At", "2i", 0.2652, 0.7525, 0.8477], ["F", "2i", 0.2033, 0.749, 0.4742]], "relaxed_in": "r²SCAN+rVV10", "starting_structure": "a guess, made by putting other elements into another crystal's structure, with its cell estimated from like compounds, by learned potentials and a fit to DFT's volumes"}, "values": {"mean_charges_e": {"Hg": 0.8, "At": -0.09, "F": -0.71}, "mean_basin_volumes_Å3": {"Hg": 24.3, "At": 48.0, "F": 15.1}}, "ground_state": {"method": "r²SCAN+rVV10", "program": "our DFT code", "energy_above_hull_meV_per_atom": 21, "magnetic_order": "none"}, "notes_on_the_results": {"notes": ["The remaining notes are on the crystal's structure and ground state.", "The crystal's structure is within 0.1 Å of space group P2_1/m.", "At its size, the gap in r²SCAN+rVV10 is typically 20 to 40% too narrow, by our tests, and can be under half the real one."]}, "run_times": {"this_property": ["Our DFT code, r²SCAN+rVV10 single point with Bader charges (6 atoms, 240 k-points): 17 s on 16 vCPUs (Intel Xeon)."]}}